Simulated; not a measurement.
{"formula": "KSb(CO3)2", "space_group": "C2/c", "property": "Bader charges", "method": {"name": "r²SCAN, with Bader's analysis of the density", "program": "our DFT code", "known_error": "In our tests on over 100 crystals, our DFT code's and VASP's mean charges of an element differed by 0.01 e in the median, and by about 0.3 e at most, in perchlorates, where our DFT code's match a calculation with all the electrons."}, "notes": ["Sites are numbered by element in the order of the structure's list, and are given only where an element's atoms differ by 0.05 e or more.", "A Bader charge is not an oxidation state: in a salt it's usually smaller, and in an alloy it also counts how the atoms share the space.", "Our own script averages the atoms' charges, and gives any maximum of the density on a bond between two like atoms of a non-metal or metalloid to those atoms.", "The values leave out spin–orbit coupling.", "The remaining notes are on the crystal's structure and ground state.", "The gap in r²SCAN is typically 20 to 30% too narrow, by our tests."], "structure": {"cell": {"a": 9.124, "b": 10.011, "c": 7.429, "beta": 117.24}, "sites": [["K", "4e", 0, 0.1402, 0.25], ["Sb", "4e", 0, 0.5736, 0.25], ["C", "8f", 0.2207, 0.3903, 0.2958], ["O", "8f", 0.0742, 0.4073, 0.1324], ["O", "8f", 0.1937, 0.2095, 0.6785], ["O", "8f", 0.2462, 0.0114, 0.5763]], "relaxed_in": "r²SCAN", "starting_structure": "a guess, made by putting other elements into a known structure and scaling its cell"}, "values": {"mean_charges_e": {"K": 0.9, "Sb": 2.07, "C": 2.32, "O": -1.27}, "charges_of_unlike_sites_e": {"O1": -1.24, "O2": -1.3, "O3": -1.26}, "mean_basin_volumes_Å3": {"K": 20.7, "Sb": 19.4, "C": 3.3, "O": 16.3}}, "ground_state": {"method": "r²SCAN", "program": "our DFT code", "energy_above_hull_meV_per_atom": 28, "magnetic_order": "none"}, "notes_on_the_results": {"notes": ["The basins leave out 4% of the cell, where the density is under 0.001 electrons per bohr³."]}, "run_times": {"this_property": ["Our DFT code, r²SCAN single point with Bader charges (20 atoms, 144 k-points): 17 s on 16 vCPUs (Intel Xeon)."]}}